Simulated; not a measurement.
{"material": "Pmmn Cu₃Sn(100) on P2/c Lu₂WO₆(101)", "family": "metals on semiconductors and insulators", "design": {"substrate": "Lu2WO6", "film": "Cu3Sn", "fit": 1}, "method": "One abrupt interface between two stoichiometric slabs in vacuum, at 0 K, with the film strained to the substrate. Indices are on the axes of each space group's standard setting. Each crystal was relaxed beforehand in r²SCAN+rVV10 in VASP. The learned potential PET-MAD ranked its faces and endings, and with D3 chose the arrangement, and but for magnetic metals and some other magnets set the film's thinning and inner displacements and each slab's far face, which DFT holds as they are. r²SCAN+rVV10 in our DFT code (PAW, 480 eV, dipole correction) relaxed up to 6 Å on each side of the interface, and the same atoms of each slab alone, for up to three pairs of endings. The values are those of the pair with the highest work of separation less the cost of its two cuts, which is the potential's less what the bare slabs gain in DFT. Band edges are those of the unstrained bulk crystals in HSE06, plus any spin–orbit shift from r²SCAN in VASP, lined up by the atoms' potentials in each slab's middle, and followed to the interface along any field there.", "check_against_measurements": {"summary": "The barriers were compared with published measurements on 249 pairs, whatever face was measured and with a pair's two barriers related by its measured gap, and were 0.45 eV off for electrons and 0.53 for holes (root mean square), with the largest misses on wide gaps. Their differences between two substrates under one metal beat predicting none, though for electrons only narrowly without the gaps of over 5 eV, but those between two metals on one substrate didn't: they were 0.44 eV off against 0.38, though 70% of those measured at 0.2 eV or more had the right sign. The works were compared with those of 62 pairs, mostly from liquid drops on ceramics or glass and then raised by 28% (the median by which the solid metals' calculated surface energies exceed their liquids' measured surface tensions), and were 0.76 J/m² too high on average, most of all on nitrides, SiC and diamond, and their differences were worse than predicting none (1.04 against 0.54 J/m²). The dipole is unchecked. Where two metals' barriers were calculated to differ by 0.65 eV or more, the measured difference was typically a third of that, so a ranking of metals is the calculation's, and may not hold in real contacts. The 25 electron barriers that were calculated at 0.6 eV or less, with 1.5 eV or more for holes, were 0.5 eV too low on average. About a fifth of the library was added after this comparison: most of its magnets, ordered alloys and semimetals, every crystal of over 24 atoms, and those with Pr, Nd or a noble gas. Eleven electron barriers with those metals, seven of them Cr's, were then 0.77 eV off, or 0.43 without Cr on BN, which was 2.2 eV too low. Three more were stopped unfinished.", "properties": {"electron barrier": {"bar": "missed, with an error in a change of substrate of 0.63 eV, against a bar of 0.40 and 1.31 for predicting no change", "least_change_taken_as_resolved": "0.65 eV"}, "hole barrier": {"bar": "missed, with an error in a change of substrate of 0.80 eV, against a bar of 0.40 and 1.71 for predicting no change", "least_change_taken_as_resolved": "0.8 eV"}}, "failed": {"a barrier's change between two metals on one substrate": "an error of 0.44 eV, against a bar of 0.40 and 0.38 for predicting no change", "work of separation": "an error in a change of 1.04 J/m², against a bar of 0.45 and 0.54 for predicting no change"}}, "known_limit": "Against measurements of liquid metals on crystals with a gap, this method's works of separation did worse than predicting no change. They are those of ideal, clean faces, and can be many times the measured ones, above all on diamond, SiC and nitrides. Where our DFT code holds a lanthanide's 4f shell in the core, it uses pslibrary's PAW files with an added f projector. That projector was set by agreement with VASP, so a repeat in VASP isn't wholly independent.", "warnings": ["The 4f electrons of Lu are held in the core, as for a trivalent atom, by pslibrary's PAW files with an added f projector that was set by agreement with VASP.", "Only those faces of Lu₂WO₆ that have small cells were tried, so it may have one of lower energy.", "Nothing tests how far the two crystals would react in time, or whether this interface could be grown. Other faces, endings or oxygen contents can give very different values."], "caution": "Some of these results are doubtful; see the notes after them.", "substrate": {"formula": "Lu2WO6", "space_group": "P2/c", "lattice_lengths_A": [7.454, 5.209, 11.105], "face": "(101)", "cells_in_the_ending": 1, "outer_planes_before_relaxing": "O, O₅ at 0.6 Å, LuW at 1.3 Å, Lu₃ at 1.6 Å (the cut goes through a plane of O₆, and leaves it partly filled, with O)", "on_the_relaxed_bare_face": "each element's outermost atom lies at a depth of 0.0 Å for O, 0.9 Å for W and 1.2 Å for Lu", "hse06_gap_eV": 4.74, "r2scan_rvv10_gap_without_spin_orbit_coupling_eV": 3.73, "spin_orbit_coupling_included": true, "bare_ionisation_energy_eV": 8.65, "bare_electron_affinity_eV": 3.91}, "film": {"formula": "Cu3Sn", "space_group": "Pmmn", "lattice_lengths_A": [4.282, 5.459, 4.757], "face": "(100)", "cells_in_the_ending": 1, "outer_planes_before_relaxing": "Cu₃Sn, Cu₃Sn at 2.1 Å", "on_the_relaxed_bare_face": "each element's outermost atom lies at a depth of 0.0 Å for Sn and 0.3 Å for Cu", "note": "The lattice lengths are the unstrained crystal's, and the bare levels the strained film's.", "bare_work_function_eV": 4.69}, "fit": "3 cells of Cu₃Sn(100) on 1 of Lu₂WO₆(101), with [010] along [010], in 77.5 Å² and 198 atoms; the film is strained by +4.3% and −4.6% in the plane and +0.3% along its normal", "values": {"electron_barrier_eV": 0.54, "hole_barrier_eV": 4.2, "work_of_separation_J_per_m2": 0.83, "shortest_distance_across_A": 2.05, "interface_dipole_eV": 0.25}, "standard_errors": {"work_of_separation_J_per_m2": 0.04, "interface_dipole_eV": 0.03, "shortest_distance_across_A": 0.03}, "definitions": {"electron_barrier_eV": "The substrate's conduction edge less the Fermi level.", "hole_barrier_eV": "The Fermi level less the substrate's valence edge.", "work_of_separation_J_per_m2": "The energy to part the interface into two relaxed slabs, with the film still strained.", "shortest_distance_across_A": "The shortest distance between an atom of the substrate and one of the film.", "interface_dipole_eV": "How far joining raises the film's levels against the substrate's, from where a common vacuum level puts them.", "standard_errors": "Rough allowances for tied endings, a field in a slab, charge in r²SCAN's bands or a semimetal's gap on the k-mesh. They aren't statistical, and leave out the method's own error."}, "search": ["the learned potential PET-MAD, with D3's dispersion, relaxed 32 placings of 2 pairs of endings, and has a work of separation of 1.03 J/m² for this one", "Lu₂WO₆ ends, before relaxing and in one cell of its face, in O, O₅ at 0.6 Å, LuW at 1.3 Å, Lu₃ at 1.6 Å (the cut goes through a plane of O₆, and leaves it partly filled, with O)", "Cu₃Sn ends, before relaxing and in one cell of its face, in Cu₃Sn, Cu₃Sn at 2.1 Å"], "other_endings": ["in the same DFT with Lu₂WO₆ ending in O, O₅ at 0.7 Å, LuW at 1.4 Å, Lu₃ at 1.7 Å (the cut goes through a plane of O₆, and leaves it partly filled, with O), which ranks 0.00 J/m² behind: electron barrier 0.53 eV, hole barrier 4.21 eV, dipole +0.19 eV and work of separation 0.92 J/m², with a bare ionisation energy of 8.72 eV for Lu₂WO₆ and Cu–O nearest across (its joined cell's furthest atom, of O, moved 0.49 Å; less sure, for a rearranged bare slab)", "another pair of endings ties with the first, in this ranking or in the potential's alone, so its values could have come first"], "bonding": "shortest distance across 2.05 Å (Cu–O, the film's atom first); contacts within 1.17 times their covalent radii and 0.7 Å of both atoms' shortest: Cu–O 9.0 per nm² at 2.05–2.24 Å, Cu–Lu 2.6 per nm² at 3.12–3.61 Å, Sn–Lu 5.2 per nm² at 3.32–3.53 Å, Sn–W 1.3 per nm² at 3.38 Å", "structure": {"cell_A": [[5.209, 0.0, 0.0], [0.0, 14.885, 0.0], [0.0, 0.0, 44.8]], "symbols": "O O O O O O W Lu Lu Lu Lu W O O O O O O O O O O O O W Lu Lu Lu Lu W O O O O O O O O O O O O W Lu Lu Lu Lu W O O O O O O O O O O O O W Lu Lu Lu Lu W O O O O O O O O O O O O W Lu Lu Lu Lu W O O O O O O O O O O O O W Lu Lu Lu Lu W O O O O O O O O O O O O W Lu Lu Lu Lu W O O O O O O Cu Cu Cu Sn Cu Cu Cu Sn Cu Cu Cu Sn Cu Cu Cu Sn Cu Cu Cu Sn Cu Cu Cu Sn Cu Cu Cu Sn Cu Cu Cu Sn Cu Cu Cu Sn Cu Cu Cu Sn Cu Cu Cu Sn Cu Cu Cu Sn Cu Cu Cu Sn Cu Cu Cu Sn Cu Cu Cu Sn Cu Cu Cu Sn Cu Cu Cu Sn Cu Cu Cu Sn", "substrate_atoms": 126, "positions_from_the_learned_potential_A": [[2.99, 2.24, 6.75], [2.6, 14.4, 7.01], [0.14, 6.97, 6.96], [2.94, 9.7, 7.03], [0.24, 1.16, 7.06], [4.89, 11.63, 7.12], [3.77, 0.77, 7.61], [1.45, 8.28, 7.87], [1.01, 13.19, 8.11], [4.2, 5.75, 8.04], [1.48, 2.62, 8.18], [3.9, 10.63, 8.22], [4.51, 14.28, 8.77], [5.16, 9.41, 8.86], [3.24, 1.66, 9.16], [0.34, 4.3, 8.77], [2.62, 11.86, 8.88], [2.47, 6.71, 8.93], [2.66, 9.35, 9.6], [2.79, 4.31, 9.58], [5.15, 11.84, 9.7], [1.84, 14.3, 9.86], [5.13, 6.58, 9.78], [0.64, 1.72, 9.94], [1.4, 5.45, 10.18], [3.68, 13.16, 10.49], [4.19, 2.97, 10.76], [1.23, 10.49, 10.71], [3.61, 7.87, 10.79], [1.29, 0.52, 11.22], [0.75, 4.26, 11.4], [1.94, 6.59, 11.51], [5.06, 14.34, 11.7], [5.04, 9.16, 11.74], [2.68, 1.75, 11.81], [2.82, 11.59, 11.81], [2.41, 14.23, 12.32], [2.5, 9.19, 12.41], [0.19, 1.78, 12.43], [3.39, 4.29, 12.51], [0.17, 11.48, 12.51], [4.48, 6.65, 12.61], [3.93, 10.38, 12.98], [1.64, 3.17, 13.26], [0.96, 7.9, 13.43], [3.97, 0.46, 13.43], [1.64, 12.64, 13.6], [3.93, 5.43, 13.88], [4.48, 9.16, 14.25], [0.17, 4.33, 14.35], [3.39, 11.51, 14.35], [0.19, 14.02, 14.43], [2.5, 6.62, 14.46], [2.41, 1.57, 14.54], [2.8, 4.21, 15.01], [2.7, 14.05, 15.09], [5.02, 6.64, 15.12], [1.82, 9.15, 15.2], [5.04, 1.45, 15.2], [0.73, 11.51, 15.3], [1.28, 0.35, 15.67], [3.57, 8.03, 15.95], [4.25, 12.76, 16.12], [1.24, 5.32, 16.12], [3.57, 2.61, 16.28], [1.28, 10.29, 16.57], [0.73, 14.02, 16.93], [5.04, 9.19, 17.03], [1.82, 1.49, 17.04], [5.02, 4.0, 17.12], [2.7, 11.48, 17.14], [2.8, 6.43, 17.22], [2.41, 9.07, 17.7], [2.5, 4.02, 17.78], [0.19, 11.5, 17.8], [3.39, 14.01, 17.89], [0.17, 6.31, 17.89], [4.48, 1.48, 17.99], [3.93, 5.21, 18.35], [1.64, 12.89, 18.64], [0.96, 2.74, 18.8], [3.97, 10.18, 18.8], [1.64, 7.47, 18.97], [3.93, 0.26, 19.26], [4.48, 3.99, 19.62], [0.17, 14.05, 19.72], [3.39, 6.35, 19.72], [0.19, 8.86, 19.8], [2.54, 1.46, 19.86], [2.42, 11.29, 19.94], [2.8, 13.94, 20.41], [2.69, 8.88, 20.47], [5.06, 1.49, 20.5], [1.9, 4.03, 20.71], [5.07, 11.17, 20.58], [0.75, 6.33, 20.78], [1.29, 10.08, 21.04], [3.64, 2.83, 21.4], [4.24, 7.61, 21.47], [1.25, 0.18, 21.48], [3.6, 12.35, 21.65], [1.34, 5.15, 22.03], [0.68, 8.88, 22.32], [5.14, 4.02, 22.54], [1.86, 11.2, 22.41], [5.05, 13.74, 22.52], [2.69, 6.35, 22.72], [2.73, 1.3, 22.61], [2.49, 3.93, 23.27], [2.53, 13.72, 23.21], [0.17, 6.38, 23.29], [3.28, 8.9, 23.15], [0.03, 1.23, 23.33], [4.53, 11.29, 23.42], [3.89, 0.04, 23.79], [1.53, 7.85, 24.07], [0.99, 12.45, 24.1], [4.06, 5.03, 24.26], [1.49, 2.4, 24.34], [3.8, 9.97, 24.51], [4.68, 13.88, 25.08], [0.2, 9.31, 25.02], [3.0, 0.99, 25.1], [0.12, 3.73, 25.34], [2.57, 11.23, 25.12], [2.85, 8.66, 25.66], [0.25, 3.12, 37.76], [1.59, 5.31, 37.71], [4.13, 5.31, 37.71], [2.85, 2.83, 38.05], [2.86, 6.14, 35.65], [1.58, 3.83, 35.66], [4.13, 3.83, 35.66], [0.25, 6.36, 35.66], [0.25, 3.19, 33.54], [1.57, 5.37, 33.54], [4.14, 5.37, 33.54], [2.86, 2.87, 33.5], [2.85, 6.02, 31.38], [1.52, 3.86, 31.36], [4.15, 3.84, 31.36], [0.24, 6.33, 31.38], [0.22, 3.12, 29.23], [1.52, 5.36, 29.19], [4.17, 5.35, 29.18], [2.82, 2.91, 29.16], [2.89, 5.92, 26.99], [1.51, 3.84, 26.99], [4.09, 3.68, 26.99], [0.27, 6.41, 27.01], [0.25, 13.05, 37.76], [1.59, 0.35, 37.71], [4.13, 0.35, 37.71], [2.85, 12.76, 38.05], [2.86, 1.17, 35.65], [1.58, 13.75, 35.66], [4.13, 13.75, 35.66], [0.25, 1.4, 35.66], [0.25, 13.11, 33.54], [1.57, 0.41, 33.54], [4.14, 0.4, 33.54], [2.86, 12.79, 33.5], [2.88, 1.15, 31.41], [1.55, 13.83, 31.44], [4.2, 13.84, 31.44], [0.27, 1.43, 31.43], [0.28, 13.13, 29.37], [1.62, 0.44, 29.36], [4.16, 0.44, 29.3], [2.91, 12.77, 29.38], [2.92, 1.13, 27.12], [1.62, 13.76, 27.35], [4.19, 13.76, 27.18], [0.32, 1.26, 27.2], [0.25, 8.08, 37.76], [1.59, 10.28, 37.71], [4.13, 10.27, 37.71], [2.85, 7.8, 38.05], [2.86, 11.1, 35.65], [1.58, 8.79, 35.66], [4.13, 8.79, 35.66], [0.25, 11.32, 35.66], [0.25, 8.15, 33.54], [1.57, 10.33, 33.54], [4.14, 10.33, 33.54], [2.86, 7.83, 33.5], [2.85, 10.94, 31.43], [1.52, 8.78, 31.37], [4.17, 8.76, 31.38], [0.25, 11.32, 31.43], [0.23, 8.11, 29.22], [1.56, 10.34, 29.29], [4.12, 10.32, 29.32], [2.83, 7.73, 29.27], [2.8, 11.33, 27.15], [1.5, 8.91, 27.21], [4.11, 8.89, 27.29], [0.21, 11.39, 27.24]], "relaxed_positions_A": [[2.99, 2.24, 6.75], [2.6, 14.4, 7.01], [0.14, 6.97, 6.96], [2.94, 9.7, 7.03], [0.24, 1.16, 7.06], [4.89, 11.63, 7.12], [3.77, 0.77, 7.61], [1.45, 8.28, 7.87], [1.01, 13.19, 8.11], [4.2, 5.75, 8.04], [1.48, 2.62, 8.18], [3.9, 10.63, 8.22], [4.51, 14.28, 8.77], [5.16, 9.41, 8.86], [3.24, 1.66, 9.16], [0.34, 4.3, 8.77], [2.62, 11.86, 8.88], [2.47, 6.71, 8.93], [2.66, 9.35, 9.6], [2.79, 4.31, 9.58], [5.15, 11.84, 9.7], [1.84, 14.3, 9.86], [5.13, 6.58, 9.78], [0.64, 1.72, 9.94], [1.4, 5.45, 10.18], [3.68, 13.16, 10.49], [4.19, 2.97, 10.76], [1.23, 10.49, 10.71], [3.61, 7.87, 10.79], [1.29, 0.52, 11.22], [0.75, 4.26, 11.4], [1.94, 6.59, 11.51], [5.06, 14.34, 11.7], [5.04, 9.16, 11.74], [2.68, 1.75, 11.81], [2.82, 11.59, 11.81], [2.41, 14.23, 12.32], [2.5, 9.19, 12.41], [0.19, 1.78, 12.43], [3.39, 4.29, 12.51], [0.17, 11.48, 12.51], [4.48, 6.65, 12.61], [3.93, 10.38, 12.98], [1.64, 3.17, 13.26], [0.96, 7.9, 13.43], [3.97, 0.46, 13.43], [1.64, 12.64, 13.6], [3.93, 5.43, 13.88], [4.48, 9.16, 14.25], [0.17, 4.33, 14.35], [3.39, 11.51, 14.35], [0.19, 14.02, 14.43], [2.5, 6.62, 14.46], [2.41, 1.57, 14.54], [2.8, 4.21, 15.01], [2.7, 14.05, 15.09], [5.02, 6.64, 15.12], [1.82, 9.15, 15.2], [5.04, 1.45, 15.2], [0.73, 11.51, 15.3], [1.28, 0.35, 15.67], [3.57, 8.03, 15.95], [4.25, 12.76, 16.12], [1.24, 5.32, 16.12], [3.57, 2.61, 16.28], [1.28, 10.29, 16.57], [0.73, 14.02, 16.93], [5.04, 9.19, 17.03], [1.82, 1.49, 17.04], [5.02, 4.0, 17.12], [2.7, 11.48, 17.14], [2.8, 6.43, 17.22], [2.41, 9.07, 17.7], [2.5, 4.02, 17.78], [0.19, 11.5, 17.8], [3.39, 14.01, 17.89], [0.17, 6.31, 17.89], [4.48, 1.48, 17.99], [3.93, 5.21, 18.35], [1.64, 12.89, 18.64], [0.96, 2.74, 18.8], [3.97, 10.18, 18.8], [1.64, 7.47, 18.97], [3.93, 0.26, 19.26], [4.48, 3.99, 19.62], [0.17, 14.05, 19.72], [3.39, 6.35, 19.72], [0.19, 8.86, 19.8], [2.53, 1.47, 19.82], [2.42, 11.29, 19.9], [2.79, 13.94, 20.38], [2.71, 8.87, 20.43], [5.05, 1.5, 20.48], [1.88, 4.01, 20.67], [5.05, 11.17, 20.56], [0.76, 6.36, 20.74], [1.29, 10.08, 21.01], [3.61, 2.84, 21.38], [4.25, 7.62, 21.49], [1.23, 0.17, 21.49], [3.6, 12.34, 21.66], [1.34, 5.16, 22.0], [0.72, 8.86, 22.28], [5.11, 4.04, 22.47], [1.83, 11.21, 22.37], [5.03, 13.73, 22.45], [2.73, 6.35, 22.66], [2.71, 1.32, 22.56], [2.47, 3.95, 23.22], [2.5, 13.72, 23.16], [0.21, 6.37, 23.26], [3.31, 8.91, 23.13], [0.05, 1.22, 23.27], [4.52, 11.3, 23.39], [3.88, 0.03, 23.76], [1.58, 7.86, 24.03], [0.97, 12.44, 24.06], [4.09, 5.01, 24.2], [1.49, 2.38, 24.29], [3.82, 9.98, 24.55], [4.68, 13.88, 25.02], [0.25, 9.26, 24.94], [3.0, 0.99, 25.05], [0.11, 3.7, 25.22], [2.54, 11.25, 25.06], [2.86, 8.64, 25.61], [0.24, 3.12, 37.75], [1.58, 5.31, 37.7], [4.12, 5.31, 37.7], [2.84, 2.83, 38.05], [2.85, 6.13, 35.65], [1.58, 3.83, 35.66], [4.12, 3.82, 35.66], [0.24, 6.36, 35.66], [0.24, 3.18, 33.54], [1.56, 5.37, 33.53], [4.13, 5.37, 33.53], [2.85, 2.87, 33.5], [2.84, 6.05, 31.35], [1.53, 3.89, 31.34], [4.16, 3.88, 31.34], [0.23, 6.36, 31.37], [0.22, 3.14, 29.19], [1.5, 5.35, 29.15], [4.17, 5.35, 29.15], [2.83, 2.9, 29.13], [2.88, 5.83, 26.96], [1.5, 3.8, 26.97], [4.11, 3.64, 26.92], [0.26, 6.4, 26.96], [0.24, 13.05, 37.75], [1.58, 0.35, 37.7], [4.12, 0.35, 37.7], [2.84, 12.76, 38.05], [2.85, 1.17, 35.65], [1.58, 13.75, 35.66], [4.12, 13.75, 35.66], [0.24, 1.39, 35.66], [0.24, 13.11, 33.54], [1.56, 0.41, 33.53], [4.13, 0.4, 33.53], [2.85, 12.79, 33.5], [2.87, 1.17, 31.4], [1.54, 13.85, 31.42], [4.18, 13.86, 31.43], [0.25, 1.47, 31.42], [0.26, 13.12, 29.36], [1.59, 0.46, 29.35], [4.15, 0.44, 29.29], [2.89, 12.76, 29.36], [2.9, 1.13, 27.09], [1.59, 13.78, 27.36], [4.16, 13.78, 27.18], [0.3, 1.27, 27.19], [0.24, 8.08, 37.75], [1.58, 10.28, 37.7], [4.12, 10.27, 37.7], [2.84, 7.8, 38.05], [2.85, 11.1, 35.65], [1.58, 8.79, 35.66], [4.12, 8.79, 35.66], [0.24, 11.32, 35.66], [0.24, 8.15, 33.54], [1.56, 10.33, 33.53], [4.13, 10.33, 33.53], [2.85, 7.83, 33.5], [2.84, 10.94, 31.41], [1.52, 8.79, 31.34], [4.15, 8.78, 31.37], [0.24, 11.34, 31.42], [0.2, 8.08, 29.17], [1.54, 10.33, 29.23], [4.11, 10.32, 29.31], [2.81, 7.73, 29.21], [2.75, 11.36, 27.1], [1.44, 8.92, 27.16], [4.04, 8.97, 27.25], [0.16, 11.41, 27.19]], "largest_force_eV_per_A": 0.033}, "notes_on_the_results": {"warnings": ["Lu₂WO₆'s bare levels, and so the dipole, are those of its partly filled plane, and may be far from a real surface's. So may the line-up, where the crystals hardly bond."]}, "run_times": ["structure search with the learned potential PET-MAD and D3 (198 atoms): 709 s on 16 vCPUs (AMD EPYC).", "r²SCAN+rVV10 potentials and edges of a bulk crystal in our DFT code (36 atoms): 31 s on 16 vCPUs (AMD EPYC).", "HSE06 band edges of a bulk crystal in our DFT code (36 atoms): 98 s on 60 vCPUs (AMD EPYC).", "r²SCAN+rVV10 relaxation of a slab in our DFT code, 4 runs (126 to 198 atoms): 847 to 17,517 s each on 16 vCPUs (AMD EPYC).", "r²SCAN+rVV10 single point of a slab in our DFT code, 4 runs (126 to 198 atoms): 369 to 6,831 s each on 16 vCPUs (AMD EPYC).", "r²SCAN+rVV10 relaxation of a slab in our DFT code (72 atoms): 72 s on 16 vCPUs (AMD EPYC).", "r²SCAN+rVV10 single point of a slab in our DFT code (72 atoms): 110 s on 16 vCPUs (AMD EPYC)."]}